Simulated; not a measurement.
{"formula": "Ba3LaIrO6", "space_group": "R-3c", "property": "surface energy and band edges", "of": {"face": "(1 0 -1 1)", "terminations": ["Ba, with O at 0.23 Å beneath it as cut", "O, with BaLa at 0.22 Å beneath it as cut"]}, "method": {"name": "r²SCAN on a slab", "program": "dft"}, "notes": ["The cut breaks 19.4 Ba–O (2.73 to 2.88 Å), 3.9 La–O (2.42 Å) and 1.9 Ir–O (2.13 Å) bonds per nm², for the two new faces together.", "The slab's two sides differ, so its energy and stress are their means, and any pair of numbers is in the order of the terminations.", "The slab is bare and stoichiometric. A learned potential (PET-OMat) chose its cut.", "The values leave out spin–orbit coupling.", "The remaining notes are on the crystal's structure and ground state.", "In our tests on compounds of Rh, Ir, Pd, Pt or Au with oxygen or a halogen, the gap in r²SCAN was typically 30 to 50% narrower than HSE06's, which may itself be too wide.", "With spin–orbit coupling a gap in r²SCAN is usually too narrow, so it needn't be nearer the real one than the gap without."], "caution": "Some of these results are doubtful; see the notes after them.", "values": {"mean_surface_energy_J_per_m2": null, "ionisation_energy_eV": null, "electron_affinity_eV": null}, "structure": {"cell": {"a": 10.361, "c": 11.956}, "sites": [["Ba", "18e", 0.3687, 0, 0.25], ["La", "6a", 0, 0, 0.25], ["Ir", "6b", 0, 0, 0], ["O", "36f", 0.0203, 0.174, 0.3932]], "relaxed_in": "r²SCAN", "starting_structure": "a guess, made by putting other elements into another crystal's structure, and relaxing or resizing it with learned potentials", "slab": {"atoms": 66, "thickness_A": 21.5, "surface_cell": {"a": 7.19, "b": 7.19, "gamma": 92.2}}}, "ground_state": {"method": "r²SCAN", "program": "dft", "energy_above_hull_meV_per_atom": 0, "magnetic_order": "none"}, "notes_on_the_results": {"notes": ["As cut, the slab has an electric field inside, from a polar cut or from charge that passes between its sides, and it wasn't relaxed. Another termination of this face needn't have one. Such a field tilts a slab's levels, and makes its energy depend on its thickness. So its figures are unreliable, and none is given as a value."], "on_the_method": {"known_error": "None applies, since it gives no value."}}, "run_times": {"this_property": ["The learned potential PET-OMat, first guess at the structure, which DFT may not use (22 atoms): 9 s on 4 vCPUs (AMD EPYC).", "The learned potential PET-OMat, screening and relaxations of candidate slabs, 4 runs: from 72 s (at most 128 atoms, 1 face) to 8.8 min (at most 128 atoms, 12 faces) on 16 vCPUs (AMD EPYC), summing to 19 min.", "r²SCAN relaxation in a fixed cell, 6 runs (cell with vacuum): from 2.6 min (44 atoms, 6 k-points, 5 steps) to 75 min (132 atoms, 8 k-points, 6 steps) on 16 vCPUs (AMD EPYC), summing to 2.6 h.", "r²SCAN single point, 14 runs: from 35 s (44 atoms, 40 k-points) to 40 min (66 atoms, 64 k-points, cell with vacuum) on 16 vCPUs, summing to 80 min.", "r²SCAN single point, 5 runs: from 16 s (22 atoms, 36 k-points) to 89 s (44 atoms, 4 k-points, cell with vacuum) on 4 vCPUs, summing to 3.9 min.", "r²SCAN single point (110 atoms, 48 k-points, cell with vacuum): 23 min on 32 vCPUs (AMD EPYC).", "r²SCAN single point with band energies, 3 runs (bands at 17 k-points, cell with vacuum): from 3.0 min (66 atoms, 9 k-points) to 20 min (132 atoms, 8 k-points) on 16 vCPUs (AMD EPYC), summing to 41 min.", "r²SCAN single point with band energies, 2 runs (22 atoms, bands at 1 k-point): 14 s (3×3×3 k-mesh) and 17 s (32 k-points) on 4 vCPUs (Intel Xeon).", "HSE06 single point with band energies (22 atoms, 32 k-points, bands at 2 k-points): 2.4 min on 16 vCPUs (AMD EPYC).", "HSE06 single point (44 atoms, 4 k-points, cell with vacuum): 17 min on 16 vCPUs (Intel Xeon).", "HSE06 single point (66 atoms, 6 k-points, cell with vacuum): 66 min on 32 vCPUs (AMD EPYC).", "HSE06 single point, unfinished (88 atoms, 6 k-points, cell with vacuum): 5.0 h on 32 vCPUs (Intel Xeon).", "Together these used 291 vCPU-hours.", "These runs were for 5 cuts of its faces together."]}}